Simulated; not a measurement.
{"series": "Defects on a site of Ge in rutile GeO2, at the charge +2", "what_changes": "the guest", "about": "These values are gathered from the members' own records, and the series may have further members that aren't given here. A pair of members is compared in the methods that have both. The methods disagree on it if two put it in opposite orders, each by more than any stated margin, and it's otherwise too close to tell if one is within that margin. Signs are counted likewise. A percentage is null where the mean size is within the margin. Agreement between methods doesn't show that they're right.", "quantities": [{"quantity": "the relaxation volume with the Fermi level tied to the conduction band's edge, in Å³", "methods_and_checks": ["Plane-wave PAW DFT, from supercells' stresses, with each method on its own lattice. Against measurements, and as a share of their mean size, HSE06 missed the volumes of 12 dopants in Si, Ge, GaAs and diamond by 20% on average, the pressure shifts of 16 levels in Si, Ge, GaAs and InP by 19%, and the traceless dipoles of 6 defects in Si and diamond by 26%, with every clear sign right. Most of those levels' shifts are largely the band's own. No other host was checked, and so no oxide or nitride."], "members": [{"member": "Mo on a site of Ge", "HSE06": 23.7, "DD-r²SCAN": 23.3, "r²SCAN": 23.4}, {"member": "Os on a site of Ge", "HSE06": 21.7, "DD-r²SCAN": 21.5, "r²SCAN": 21.6}, {"member": "Tc on a site of Ge", "HSE06": 21.9, "DD-r²SCAN": 21.7, "r²SCAN": 21.9}, {"member": "W on a site of Ge", "HSE06": 24.0, "DD-r²SCAN": 23.6, "r²SCAN": 23.6}], "agreement": {"margin": 0.7, "all methods": {"on_each_member's_sign": {"agree": 4, "disagree": 0}, "on_each_pair's_order": {"agree": 4, "disagree": 0, "too_close_to_tell": 2}}, "DD-r²SCAN against HSE06": {"on_each_member's_sign": {"agree": 4, "disagree": 0}, "on_each_pair's_order": {"agree": 4, "disagree": 0, "too_close_to_tell": 2}, "mean_difference": -0.3, "mean_absolute_difference_as_percent_of_the_mean_size": 1.3, "mean_absolute_difference_in_changes_between_members_as_percent_of_their_mean_size": 9.2}, "r²SCAN against HSE06": {"on_each_member's_sign": {"agree": 4, "disagree": 0}, "on_each_pair's_order": {"agree": 4, "disagree": 0, "too_close_to_tell": 2}, "mean_difference": -0.2, "mean_absolute_difference_as_percent_of_the_mean_size": 0.9, "mean_absolute_difference_in_changes_between_members_as_percent_of_their_mean_size": 16.1}}}]}